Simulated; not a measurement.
{"formula": "Sr6Al7O16F", "space_group": "I-42d", "property": "Bader charges", "method": {"name": "r²SCAN, with Bader's analysis of the density", "program": "our DFT code", "known_error": "In our tests on over 100 crystals, our DFT code's and VASP's mean charges of an element differed by 0.01 e in the median, and by about 0.3 e at most, in perchlorates, where our DFT code's match a calculation with all the electrons."}, "notes": ["Sites are numbered by element in the order of the structure's list, and are given only where an element's atoms differ by 0.05 e or more.", "A Bader charge is not an oxidation state: in a salt it's usually smaller, and in an alloy it also counts how the atoms share the space.", "Our own script averages the atoms' charges, and gives any maximum of the density on a bond between two like atoms of a non-metal or metalloid to those atoms.", "The remaining notes are on the crystal's structure and ground state.", "The gap in r²SCAN is typically 20 to 30% too narrow, by our tests."], "values": {"mean_charges_e": {"Sr": 1.63, "Al": 2.56, "O": -1.68, "F": -0.87}, "charges_of_unlike_sites_e": {"O1": -1.69, "O2": -1.7, "O3": -1.63, "O4": -1.69}, "mean_basin_volumes_Å3": {"Sr": 17.8, "Al": 3.6, "O": 18.6, "F": 19.4}}, "structure": {"cell": {"a": 12.376, "c": 12.187}, "sites": [["Sr", "8c", 0, 0, 0.2993], ["Sr", "8d", 0.1057, 0.25, 0.125], ["Sr", "8d", 0.6403, 0.25, 0.125], ["Al", "4a", 0, 0, 0], ["Al", "8d", 0.3731, 0.25, 0.125], ["Al", "16e", 0.0163, 0.7301, 0.392], ["O", "16e", 0.0378, 0.2021, 0.7262], ["O", "16e", 0.048, 0.6021, 0.3373], ["O", "16e", 0.0669, 0.1907, 0.3119], ["O", "16e", 0.1474, 0.7153, 0.8309], ["F", "4b", 0, 0, 0.5]], "relaxed_in": "r²SCAN", "starting_structure": "a guess, made by putting other elements into another crystal's structure, and relaxing or resizing it with learned potentials"}, "ground_state": {"method": "r²SCAN", "program": "our DFT code", "energy_above_hull_meV_per_atom": 1, "magnetic_order": "none"}, "notes_on_the_results": {"notes": ["The basins leave out 4% of the cell, where the density is under 0.001 electrons per bohr³."]}, "run_times": {"this_property": ["Our DFT code, r²SCAN single point with Bader charges (60 atoms, 45 k-points): 38 s on 16 vCPUs (AMD EPYC)."]}}